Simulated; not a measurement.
{"subject": "Segregation of Ge to the Σ7 (0001) twist boundary of Ru (hcp)", "series": ["Guests at the Σ7 (0001) twist boundary of Ru (hcp), in which the guest changes", "Ge at the grain boundaries of Ru (hcp), in which the boundary changes", "Ge at the Σ7 (0001) twist boundary of hcp metals, in which the host changes"], "method": "Plane-wave PAW r²SCAN, at a cutoff of 450 eV, with no spin–orbit coupling, zero-point energy or entropy. The periodic cell has 252 sites and one guest for every 1.33 nm² of the boundary, 12.4 Å from its images. Its size is fixed, and its second boundary, whose atoms are held, is 12.9 Å away. The learned potential PET-MAD proposed forms at the boundary from 21 starts. r²SCAN relaxed 6 of those forms, mostly the likeliest to be lowest. The perfect crystal, in a cell of 96 sites, was searched likewise. The starts had the guest both on sites and in holes, and an atom that it replaces goes to the perfect crystal. A guest beside a vacancy wasn't tried, and a large one may lie lower there. Relaxations ran to 0.015 eV/Å, looser than the program's default, on 4 k-points with a Gaussian smearing of 0.25 eV. Each energy is a single point on 20 k-points, at a smearing of 0.15 eV, with a search for lower electronic states, extrapolated to no smearing. In those the program solves a few k-points and interpolates to the rest, which isn't its default, and the search's trials take a coarser mesh. The other cells' meshes are about as dense. The other methods are such single points on r²SCAN's lowest structures, scaled to their own volume of Ru: PBEsol (360 eV, lengths × 0.9954) and RPBE (360 eV, lengths × 1.0116). Neighbours are an element's atoms up to 1.25 times as far as its nearest. A segregation energy is a form's energy less that of the guest's lowest form in the perfect crystal, so a negative one means that the boundary binds it. Whether the guest would dissolve or precipitate isn't tested.", "known_errors": "In our tests on 14 cases in metals, twice the area moved the lowest segregation energy by 0.04 eV on average (6% of the mean size, and at most 0.20 eV), and the change in the work of separation by 0.05 eV on average (5% of the mean size, and at most 0.39 eV). Harder searches on other potentials found a form over 0.05 eV lower, in the bulk or at the boundary, in none of 40 random cases, and on the faces in 1 of 40.", "lab_check": "This sort missed its lab check, of segregation energies in metals. Differences between guests' enthalpies in one metal were off by 0.43 eV, or 139% of their measured size. The median of three of our higher-energy boundaries stood for a polycrystal. Ours is the lowest site's energy at 0 K, while a measurement is made hot, and averages over many sites.", "clean_boundary": {"method": "r²SCAN", "crystal": "hcp", "sigma": 7, "disorientation_deg": 21.79, "energy_J_m2": 1.159, "excess_volume_A": 0.14, "work_of_separation_J_m2": 4.52, "roomiest_hole_radius_A": 1.98, "roomiest_hole_radius_in_the_bulk_A": 1.89, "repeat_in_coincidence_cells": 1, "found_by": "A search of 5,149 trials on interatomic potentials, ranked by the learned PET-MAD, varied the grains' slide, the boundary's number of atoms and its repeat, at the crystal's composition. r²SCAN relaxed the lowest candidates, and this is the lowest of those that ended soundly, or the simplest that ties with it. Another form lies within 3% of its energy."}, "in_the_perfect_crystal": [{"form": "in place of Ru", "r²SCAN": {"site_without_the_guest": {"neighbours": "12 Ru at a mean 2.67 Å", "Voronoi_volume_A3": 13.5}, "guest_to_neighbours_A": {"Ru": [2.66, 2.66, 2.66, 2.66, 2.66, 2.66, 2.73, 2.73, 2.73, 2.73, 2.73, 2.73]}, "guest_Voronoi_volume_A3": 13.9, "largest_move_of_the_host_A": 0.03, "guest_Bader_charge_e": 0.19}}], "at_the_boundary": [{"form": "in place of Ru, 1.2 Å from the plane (the roomiest site)", "such_places_per_nm2": 13.54, "r²SCAN": {"site_without_the_guest": {"neighbours": "10 Ru at a mean 2.65 Å", "Voronoi_volume_A3": 14.1}, "guest_to_neighbours_A": {"Ru": [2.46, 2.56, 2.58, 2.64, 2.67, 2.68, 2.78, 2.79, 2.8, 2.82]}, "guest_Voronoi_volume_A3": 14.4, "largest_move_of_the_host_A": 0.07, "guest_Bader_charge_e": 0.17, "segregation_energy_eV": -0.71}}, {"form": "in place of Ru, 1.2 Å from the plane", "such_places_per_nm2": 13.54, "r²SCAN": {"site_without_the_guest": {"neighbours": "12 Ru at a mean 2.71 Å", "Voronoi_volume_A3": 14.0}, "guest_to_neighbours_A": {"Ru": [2.55, 2.66, 2.67, 2.68, 2.68, 2.68, 2.69, 2.72, 2.76, 2.8, 2.83, 3.12]}, "guest_Voronoi_volume_A3": 14.3, "largest_move_of_the_host_A": 0.07, "guest_Bader_charge_e": 0.16, "segregation_energy_eV": -0.63}}, {"form": "in place of Ru, 1.1 Å from the plane", "such_places_per_nm2": 4.51, "r²SCAN": {"site_without_the_guest": {"neighbours": "12 Ru at a mean 2.69 Å", "Voronoi_volume_A3": 13.8}, "guest_to_neighbours_A": {"Ru": [2.68, 2.68, 2.68, 2.71, 2.71, 2.71, 2.71, 2.71, 2.71, 2.77, 2.77, 2.77]}, "guest_Voronoi_volume_A3": 14.1, "largest_move_of_the_host_A": 0.06, "guest_Bader_charge_e": 0.14, "segregation_energy_eV": -0.45}}, {"form": "in place of Ru, 3.3 Å from the plane (the tightest site)", "such_places_per_nm2": 4.51, "r²SCAN": {"site_without_the_guest": {"neighbours": "12 Ru at a mean 2.66 Å", "Voronoi_volume_A3": 13.3}, "guest_to_neighbours_A": {"Ru": [2.63, 2.63, 2.63, 2.67, 2.67, 2.67, 2.7, 2.7, 2.7, 2.72, 2.72, 2.72]}, "guest_Voronoi_volume_A3": 13.6, "largest_move_of_the_host_A": 0.04, "guest_Bader_charge_e": 0.2, "segregation_energy_eV": -0.17}}, {"form": "in place of Ru, 3.3 Å from the plane", "such_places_per_nm2": 13.54, "r²SCAN": {"site_without_the_guest": {"neighbours": "12 Ru at a mean 2.66 Å", "Voronoi_volume_A3": 13.4}, "guest_to_neighbours_A": {"Ru": [2.58, 2.66, 2.66, 2.67, 2.69, 2.69, 2.7, 2.7, 2.71, 2.72, 2.73, 2.78]}, "guest_Voronoi_volume_A3": 13.8, "largest_move_of_the_host_A": 0.09, "guest_Bader_charge_e": 0.21, "segregation_energy_eV": 0.08}}, {"form": "in place of Ru, 3.2 Å from the plane", "such_places_per_nm2": 13.54, "r²SCAN": {"site_without_the_guest": {"neighbours": "12 Ru at a mean 2.67 Å", "Voronoi_volume_A3": 13.4}, "guest_to_neighbours_A": {"Ru": [2.59, 2.63, 2.63, 2.66, 2.66, 2.69, 2.69, 2.71, 2.73, 2.74, 2.76, 2.78]}, "guest_Voronoi_volume_A3": 13.7, "largest_move_of_the_host_A": 0.17, "guest_Bader_charge_e": 0.2, "segregation_energy_eV": 0.11}}], "lowest_form": {"segregation_energy_eV": {"r²SCAN": -0.71, "PBEsol": -0.72, "RPBE": -0.67}, "agreement": "The methods agree on the sign. In r²SCAN, PBEsol and RPBE the boundary binds the guest. They span 0.05 eV, or 7% of the largest."}, "cohesion": {"method": "The cell is parted at the weakest cut that was found for the clean boundary (others may be as weak) by 13 Å of vacuum, with a dipole correction, and relaxed. The change in the work of separation is the guest's energy on the faces less that in its lowest form at the boundary (Rice and Wang's measure), so a positive one strengthens it and a negative one embrittles it. This is ideal brittle parting, with no plasticity, and it matters only as far as the guest gathers there. r²SCAN relaxed 3 of the potential's forms on the faces.", "lab_check": "This sort passed its lab check, of the sign of a guest's effect on cohesion in metals. Most of those measurements are loose, and the size of the change is unchecked.", "with_the_guest_in_its_lowest_form_on_or_just_under_either_face": {"form": "in place of Ru, in the outermost plane of a face", "r²SCAN": {"site_without_the_guest": {"neighbours": "9 Ru at a mean 2.66 Å"}, "guest_to_neighbours_A": {"Ru": [2.71, 2.71, 2.71, 2.75, 2.75, 2.75, 2.75, 2.76, 2.76]}, "largest_move_of_the_host_A": 0.06, "guest_Bader_charge_e": 0.02, "change_in_work_function_eV": -0.03, "segregation_energy_eV": -1.71}, "change_in_work_of_separation_eV_per_guest": {"r²SCAN": -1.01, "PBEsol": -1.0, "RPBE": -0.92}, "at_this_coverage": {"r²SCAN": {"J_m2": -0.12, "percent_of_the_clean_work": -2.7}}, "agreement": "The methods agree on the sign. In r²SCAN, PBEsol and RPBE it lowers the work of separation of the boundary. They span 0.09 eV, or 9% of the largest."}, "with_the_guest_left_where_that_cut_finds_it": "the same form"}, "structure": {"about": "The lowest form at the boundary, relaxed in r²SCAN, in Å, from the guest outwards. The boundary is normal to z.", "cell": [[12.392, 0.0, 0.0], [-6.196, 10.732, 0.0], [0.0, 0.0, 25.844]], "atoms": "Ge 0.00 0.00 0.00; Ru 0.77 0.02 2.34; Ru -1.09 1.08 -2.05; Ru -0.18 -1.52 -2.08; Ru -2.58 0.56 0.09; Ru 1.58 0.53 -2.08; Ru -1.72 -2.06 0.14; Ru 1.03 -2.58 0.09; Ru 1.92 2.03 0.04; Ru 2.75 -0.49 0.08; Ru -0.76 2.71 0.07; Ru -1.95 -0.48 2.40; Ru -1.14 2.02 2.40; Ru -0.22 -2.55 2.36; Ru -2.83 -0.98 -2.03; Ru 0.71 3.10 -2.03; Ru 2.46 -2.01 -2.08; Ru 1.56 2.67 2.41; Ru 2.48 -2.03 2.32; Ru 3.35 0.56 2.37; Ru 0.09 0.04 -4.16; Ru -1.96 -3.53 -2.05; Ru -4.27 -1.56 0.04; Ru -3.73 1.57 -2.08; Ru -0.75 -4.50 0.02; Ru -0.77 0.52 4.47; Ru 0.72 -4.05 -2.05; Ru -1.97 3.62 -2.03; Ru -3.46 3.10 0.07; Ru -3.74 1.57 2.32; Ru 4.23 0.04 -2.05; Ru 3.36 2.59 -2.05; Ru 1.00 4.63 0.06; Ru 3.66 -3.00 0.06; Ru -2.86 -3.01 2.38; Ru 4.53 1.58 0.13; Ru 0.99 -1.51 4.46; Ru -1.67 -2.01 -4.16; Ru -2.56 0.55 -4.17; Ru 1.88 1.07 4.45; Ru 0.99 -2.52 -4.18; Ru -0.78 2.60 -4.18; Ru 2.77 -0.48 -4.18; Ru 1.88 2.08 -4.19; Ru -0.20 4.62 2.37; Ru -1.67 -2.01 4.52; Ru -5.19 1.05 0.06; Ru -3.43 -4.04 0.06; Ru -4.65 -0.92 2.40; Ru 1.56 -4.51 2.41; Ru -1.65 5.13 0.12; Ru 1.91 -5.10 0.02; Ru 0.08 3.10 4.47; Ru 5.41 -0.91 0.03; Ru 3.64 4.11 0.06; Ru -2.86 4.14 2.37; Ru -3.43 0.04 4.47; Ru -2.56 2.59 4.47; Ru 4.25 3.10 2.37; Ru -1.13 -5.13 2.40; Ru 5.07 -1.55 2.41; Ru 3.63 -0.98 4.47; Ru -5.48 -0.48 -2.03; Ru 3.36 -4.56 -2.04; Ru 0.08 -4.05 4.47; Ru 5.11 -2.50 -2.04; Ru 2.46 5.14 -2.08; Ru 2.46 5.14 2.31; Ru -4.31 -1.50 -4.17; Ru -3.44 3.10 -4.16; Ru -0.78 -4.56 -4.18; Ru 3.64 -3.03 -4.16; Ru 0.99 4.63 -4.16; Ru 4.24 -4.06 2.37; Ru 2.77 -3.54 4.47; Ru 4.53 1.57 -4.15; Ru 2.77 3.62 4.47; Ru -1.08 1.06 -6.32; Ru -0.19 -1.50 -6.33; Ru -4.62 4.11 -2.04; Ru 1.58 0.54 -6.31; Ru 4.53 1.57 4.52; Ru 0.70 0.03 6.60; Ru -4.32 -2.51 4.48; Ru -5.21 1.06 -4.16; Ru -3.44 -4.06 -4.17; Ru -1.67 5.14 -4.14; Ru 1.88 -5.08 -4.18; Ru -2.56 -4.56 4.47; Ru 3.64 4.12 -4.17; Ru -1.96 -0.48 6.60; Ru -6.40 1.04 2.37; Ru 5.42 -0.98 -4.17; Ru -5.43 3.60 2.41; Ru -2.84 -0.99 -6.32; Ru -1.08 2.07 6.61; Ru -6.39 2.07 -2.04; Ru -1.67 5.14 4.51; Ru 0.70 3.10 -6.31; Ru -0.19 -2.52 6.60; Ru 2.47 -2.01 -6.34; Ru -6.16 3.60 0.03; Ru 6.23 -3.55 0.03; Ru -5.21 2.07 4.48; Ru 1.58 2.59 6.61; Ru 2.46 -2.01 6.58; Ru 3.35 0.55 6.59; Ru -1.96 -3.54 -6.33; Ru -3.73 1.57 -6.34; Ru 0.70 -4.06 -6.32; Ru -1.96 3.62 -6.33; Ru 3.35 2.59 -6.33; Ru 4.24 0.04 -6.33; Ru 5.42 -3.05 4.47; Ru 6.28 -0.48 4.47; Ru -3.73 1.57 6.58; Ru -4.31 4.65 4.48; Ru -2.85 -3.03 6.60; Ru -0.19 4.63 6.60; Ru -4.62 -0.98 6.61; Ru 6.01 -5.08 -2.04; Ru 6.95 -3.56 2.41; Ru 1.57 -4.56 6.61; Ru -6.10 3.61 -4.18; Ru -2.85 4.12 6.60; Ru 6.29 -3.54 -4.18; Ru -5.49 -0.48 -6.31; Ru -1.08 -5.08 6.61; Ru 4.23 3.10 6.60; Ru 0.08 0.03 -8.44; Ru 3.35 -4.56 -6.32; Ru 5.11 -1.51 6.61; Ru 5.12 -2.51 -6.31; Ru 2.46 5.14 -6.34; Ru 7.77 -3.05 -2.04; Ru 2.46 5.14 6.58; Ru -0.78 0.54 8.74; Ru -1.67 -2.01 -8.41; Ru 4.23 -4.06 6.60; Ru -4.62 4.12 -6.31; Ru -2.56 0.54 -8.45; Ru 0.99 -2.51 -8.45; Ru -7.28 4.65 -2.04; Ru -0.77 2.61 -8.45; Ru 1.88 2.06 -8.45; Ru 2.77 -0.48 -8.45; Ru 0.99 -1.50 8.76; Ru 1.88 1.06 8.74; Ru -1.67 -2.01 8.77; Ru -6.39 2.08 -6.33; Ru -6.97 4.11 4.47; Ru -6.39 1.06 6.60; Ru 0.10 3.10 8.74; Ru -5.50 3.61 6.61; Ru -3.44 0.04 8.76; Ru -2.55 2.59 8.76; Ru 3.64 -0.99 8.75; Ru -4.31 -1.51 -8.45; Ru -0.77 -4.55 -8.45; Ru -3.43 3.10 -8.45; Ru 0.10 -4.05 8.75; Ru 4.53 1.57 -8.41; Ru 3.63 -3.03 -8.45; Ru 0.99 4.64 -8.45; Ru 2.76 -3.54 8.76; Ru 2.76 3.61 8.76; Ru 7.19 -5.09 4.47; Ru -3.43 -4.06 -8.45; Ru -5.21 1.07 -8.45; Ru 4.53 1.57 8.77; Ru -1.67 5.14 -8.41; Ru 1.88 -5.09 -8.45; Ru -4.32 -2.52 8.75; Ru 3.63 4.12 -8.45; Ru 5.42 -0.97 -8.45; Ru 6.00 -5.08 -6.32; Ru 6.89 -3.54 6.61; Ru -2.56 -4.57 8.76; Ru -1.67 5.14 8.77; Ru -5.21 2.08 8.76; Ru 7.77 -3.04 -6.31; Ru -1.12 1.11 -10.52; Ru 1.56 0.48 -10.52; Ru -0.20 -1.48 -10.55; Ru -7.28 4.64 -6.32; Ru 5.42 -3.04 8.75; Ru 6.29 -0.48 8.75; Ru -4.32 4.64 8.75; Ru 0.71 0.03 10.88; Ru -2.85 -1.00 -10.55; Ru 0.76 3.12 -10.52; Ru -6.11 3.61 -8.45; Ru -1.97 -0.48 10.88; Ru 2.46 -2.01 -10.61; Ru 6.28 -3.54 -8.45; Ru -1.09 2.06 10.88; Ru -0.19 -2.51 10.88; Ru 2.46 -2.01 10.84; Ru 0.76 -4.04 -10.52; Ru -1.94 -3.54 -10.55; Ru 1.57 2.61 10.88; Ru -1.94 3.61 -10.55; Ru -3.73 1.57 -10.61; Ru 3.34 2.57 -10.55; Ru 4.25 0.04 -10.55; Ru 3.36 0.54 10.88; Ru -3.73 1.57 10.84; Ru -2.84 -3.04 10.88; Ru -0.19 4.64 10.88; Ru -5.43 -0.46 -10.52; Ru -4.63 -0.97 10.88; Ru 1.57 -4.55 10.88; Ru -6.98 4.12 8.75; Ru 5.07 -2.47 -10.52; Ru -2.84 4.12 10.88; Ru 3.34 -4.58 -10.55; Ru 2.46 5.15 -10.61; Ru -1.09 -5.09 10.88; Ru 4.22 3.09 10.88; Ru 5.11 -1.52 10.88; Ru -4.64 4.06 -10.52; Ru 2.46 5.14 10.84; Ru 4.22 -4.06 10.88; Ru 7.18 -5.08 8.76; Ru -6.40 2.09 -10.55; Ru -6.39 1.07 10.88; Ru -5.48 3.61 10.88; Ru -0.76 0.48 -12.89; Ru 1.00 -1.48 -12.86; Ru -1.67 -2.01 -12.80; Ru 1.92 1.11 -12.89; Ru 5.99 -5.06 -10.55; Ru 0.03 3.12 -12.89; Ru -3.45 0.04 -12.86; Ru -2.54 2.57 -12.86; Ru 6.91 -3.54 10.88; Ru 3.65 -1.00 -12.86; Ru 7.75 -3.10 -10.52; Ru 0.03 -4.04 -12.89; Ru 2.74 -3.54 -12.86; Ru 2.74 3.61 -12.86; Ru -7.32 4.69 -10.52; Ru 4.53 1.57 -12.80; Ru -4.28 -2.47 -12.89; Ru -2.54 -4.58 -12.86; Ru -1.67 5.15 -12.80; Ru -5.20 2.09 -12.86; Ru 6.23 -0.46 -12.89; Ru 5.44 -3.10 -12.89; Ru -4.28 4.69 -12.89; Ru -6.96 4.06 -12.89; Ru 7.19 -5.06 -12.86"}, "run_times": ["relaxations with the learned potential PET-MAD, which propose the guest's sites, 3 runs (96 to 252 atoms): 141 to 316 s each on 16 vCPUs (AMD EPYC, Intel Xeon).", "r²SCAN relaxation, 3 runs (96 to 97 atoms): 79 to 244 s each on 8 vCPUs (AMD EPYC, Intel Xeon).", "r²SCAN single point, with a search for lower electronic states, in the DFT code, 2 runs (96 atoms): 659 to 893 s each on 8 vCPUs (AMD EPYC).", "PBEsol stresses of the perfect crystal, for its lattice, in the DFT code (2 atoms): 13 s on 16 vCPUs (AMD EPYC).", "PBEsol single point, with a search for lower electronic states, in the DFT code, 2 runs (96 atoms): 295 to 774 s each on 8 vCPUs (AMD EPYC, Intel Xeon).", "RPBE stresses of the perfect crystal, for its lattice, in the DFT code (2 atoms): 13 s on 16 vCPUs (AMD EPYC).", "RPBE single point, with a search for lower electronic states, in the DFT code, 2 runs (96 atoms): 255 to 1,174 s each on 8 vCPUs (AMD EPYC, Intel Xeon).", "r²SCAN relaxation, 8 runs (252 atoms): 369 to 1,101 s each on 16 vCPUs (AMD EPYC, Intel Xeon, Intel Xeon 6975P-C).", "r²SCAN single point, with a search for lower electronic states, in the DFT code (252 atoms): 1,792 s on 32 vCPUs (AMD EPYC).", "r²SCAN single point, with a search for lower electronic states, in the DFT code, 7 runs (252 atoms): 83 to 146 s each on one H100.", "PBEsol single point, with a search for lower electronic states, in the DFT code, 2 runs (252 atoms): 41 to 67 s each on one H100.", "PBEsol single point, with a search for lower electronic states, in the DFT code, 2 runs (252 atoms): 43 to 59 s each on one H200.", "RPBE single point, with a search for lower electronic states, in the DFT code, 2 runs (252 atoms): 45 to 60 s each on one H100.", "RPBE single point, with a search for lower electronic states, in the DFT code, 2 runs (252 atoms): 46 to 59 s each on one H200.", "r²SCAN relaxation (252 atoms): 26 s on one H200.", "r²SCAN relaxation, 4 runs (252 to 253 atoms): 25 to 35 s each on one H100.", "r²SCAN single point, with a search for lower electronic states, in the DFT code (252 atoms): 132 s on one H200."]}